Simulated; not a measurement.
{"series": "Interstitials at the 1/2⟨110⟩ 60° dislocation in Al", "what_changes": "the defect", "about": "These values are gathered from the members' own records, and the series may have further members that aren't given here. A pair of members is compared in the methods that have both. The methods disagree on it if two put it in opposite orders, each by more than any stated margin, and it's otherwise too close to tell if one is within that margin. Signs are counted likewise. A percentage is null where the mean size is within the margin. Agreement between methods doesn't show that they're right.", "quantities": [{"quantity": "the binding energy at the best place found, in eV (positive for attraction)", "methods_and_checks": ["Plane-wave PAW DFT, on periodic arrays of dislocations 1 to 4 nm apart. PBEsol relaxed the structures, or RPBE those of Fe, Co and Ni, and the other methods are single points. This kind of calculation narrowly missed its check against measurements. r²SCAN gave 9 of 13 bindings within a factor of 1.5 (median error 18%), while H in Al, N in Fe, O in Ta and Ag in Al were 36 to 70% too weak. Differences between like cases had 13 of 16 signs right, but a median error of 53%, where 50% was allowed. That covers only the hosts Al, Fe, Ni, Cu, Ag, Ta and W."], "members": [{"member": "H", "PBEsol": 0.18, "r²SCAN": 0.21, "RPBE": 0.16}, {"member": "He"}, {"member": "B"}, {"member": "N"}, {"member": "O", "PBEsol": 0.14, "r²SCAN": 0.21, "RPBE": 0.15}, {"member": "F", "r²SCAN": 0.7, "RPBE": 0.6}, {"member": "Al", "note": "Its record lists doubts."}, {"member": "S"}]}]}